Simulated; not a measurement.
{"material": "Fm-3m Co(110) on P2₁/m TiS₃(001)", "family": "metals on semiconductors and insulators", "design": {"substrate": "TiS3", "film": "Co Fm-3m", "fit": 1}, "method": "One abrupt interface between two stoichiometric slabs in vacuum, at 0 K, with the film strained to the substrate. Indices are on the axes of each space group's standard setting. Each crystal was relaxed beforehand in r²SCAN+rVV10 in VASP. The learned potential PET-MAD ranked its faces and endings, and with D3 chose the arrangement, and but for magnetic metals and some other magnets set the film's thinning and inner displacements and each slab's far face, which DFT holds as they are. r²SCAN+rVV10 in our DFT code (PAW, 480 eV, dipole correction) relaxed up to 6 Å on each side of the interface, and the same atoms of each slab alone, for up to three pairs of endings. The values are those of the pair with the highest work of separation less the cost of its two cuts, which is the potential's less what the bare slabs gain in DFT. Band edges are those of the unstrained bulk crystals in HSE06, plus any spin–orbit shift from r²SCAN in VASP, lined up by the atoms' potentials in each slab's middle, and followed to the interface along any field there.", "check_against_measurements": {"summary": "The barriers were compared with published measurements on 249 pairs, whatever face was measured and with a pair's two barriers related by its measured gap, and were 0.45 eV off for electrons and 0.53 for holes (root mean square), with the largest misses on wide gaps. Their differences between two substrates under one metal beat predicting none, though for electrons only narrowly without the gaps of over 5 eV, but those between two metals on one substrate didn't: they were 0.44 eV off against 0.38, though 70% of those measured at 0.2 eV or more had the right sign. The works were compared with those of 62 pairs, mostly from liquid drops on ceramics or glass and then raised by 28% (the median by which the solid metals' calculated surface energies exceed their liquids' measured surface tensions), and were 0.76 J/m² too high on average, most of all on nitrides, SiC and diamond, and their differences were worse than predicting none (1.04 against 0.54 J/m²). The dipole is unchecked. Where two metals' barriers were calculated to differ by 0.65 eV or more, the measured difference was typically a third of that, so a ranking of metals is the calculation's, and may not hold in real contacts. The 25 electron barriers that were calculated at 0.6 eV or less, with 1.5 eV or more for holes, were 0.5 eV too low on average. About a fifth of the library was added after this comparison: most of its magnets, ordered alloys and semimetals, every crystal of over 24 atoms, and those with Pr, Nd or a noble gas. Eleven electron barriers with those metals, seven of them Cr's, were then 0.77 eV off, or 0.43 without Cr on BN, which was 2.2 eV too low. Three more were stopped unfinished.", "properties": {"electron barrier": {"bar": "missed, with an error in a change of substrate of 0.63 eV, against a bar of 0.40 and 1.31 for predicting no change", "least_change_taken_as_resolved": "0.65 eV"}, "hole barrier": {"bar": "missed, with an error in a change of substrate of 0.80 eV, against a bar of 0.40 and 1.71 for predicting no change", "least_change_taken_as_resolved": "0.8 eV"}}, "failed": {"a barrier's change between two metals on one substrate": "an error of 0.44 eV, against a bar of 0.40 and 0.38 for predicting no change", "work of separation": "an error in a change of 1.04 J/m², against a bar of 0.45 and 0.54 for predicting no change"}}, "known_limit": "Against measurements of liquid metals on crystals with a gap, this method's works of separation did worse than predicting no change. They are those of ideal, clean faces, and can be many times the measured ones, above all on diamond, SiC and nitrides.", "warnings": ["Nothing tests how far the two crystals would react in time, or whether this interface could be grown. Other faces, endings or oxygen contents can give very different values."], "caution": "Some of these results are doubtful; see the notes after them.", "substrate": {"formula": "TiS3", "space_group": "P2_1/m", "lattice_lengths_A": [4.988, 3.403, 8.81], "face": "(001)", "cells_in_the_ending": 1, "outer_planes_before_relaxing": "S₂, Ti at 1.5 Å, S at 2.4 Å", "on_the_relaxed_bare_face": "each element's outermost atom lies at a depth of 0.0 Å for S and 1.5 Å for Ti", "hse06_gap_eV": 1.09, "r2scan_rvv10_gap_without_spin_orbit_coupling_eV": 0.49, "spin_orbit_coupling_included": false, "bare_ionisation_energy_eV": 5.85, "bare_electron_affinity_eV": 4.76}, "film": {"formula": "Co", "space_group": "Fm-3m", "lattice_lengths_A": [3.502, 3.502, 3.502], "face": "(110)", "cells_in_the_ending": 1, "outer_planes_before_relaxing": "Co, Co at 1.2 Å, Co at 2.5 Å", "note": "The lattice lengths are the unstrained crystal's, and the bare levels the strained film's.", "bare_work_function_eV": 4.58}, "fit": "2 cells of Co(110) on 1 of TiS₃(001), with [001] along [010], in 17.0 Å² and 44 atoms; the film is strained by +0.7% and −2.8% in the plane and +1.2% along its normal", "values": {"electron_barrier_eV": 0.19, "hole_barrier_eV": 0.89, "work_of_separation_J_per_m2": 2.91, "shortest_distance_across_A": 2.26, "interface_dipole_eV": -0.37}, "standard_errors": {"electron_barrier_eV": 0.2, "hole_barrier_eV": 0.2, "interface_dipole_eV": 0.2}, "definitions": {"electron_barrier_eV": "The substrate's conduction edge less the Fermi level.", "hole_barrier_eV": "The Fermi level less the substrate's valence edge.", "work_of_separation_J_per_m2": "The energy to part the interface into two relaxed slabs, with the film still strained.", "shortest_distance_across_A": "The shortest distance between an atom of the substrate and one of the film.", "interface_dipole_eV": "How far joining raises the film's levels against the substrate's, from where a common vacuum level puts them.", "standard_errors": "Rough allowances for tied endings, a field in a slab, charge in r²SCAN's bands or a semimetal's gap on the k-mesh. They aren't statistical, and leave out the method's own error."}, "search": ["the learned potential PET-MAD, with D3's dispersion, relaxed 32 placings, and has a work of separation of 3.92 J/m² for this one", "TiS₃ ends, before relaxing and in one cell of its face, in S₂, Ti at 1.5 Å, S at 2.4 Å", "the potential has no spin, and was given Ni in place of Co", "in the search, ferromagnetic Co kept its bulk's structure throughout"], "other_endings": [], "bonding": "shortest distance across 2.26 Å (Co–S, the film's atom first); contacts within 1.17 times their covalent radii and 0.7 Å of both atoms' shortest: Co–S 41.2 per nm² at 2.26–2.37 Å", "structure": {"cell_A": [[3.403, 0.0, 0.0], [0.0, 4.988, 0.0], [0.0, 0.0, 50.4]], "symbols": "S S Ti S S Ti S S S S Ti S S Ti S S S S Ti S S Ti S S Co Co Co Co Co Co Co Co Co Co Co Co Co Co Co Co Co Co Co Co", "substrate_atoms": 24, "positions_from_the_learned_potential_A": [[0.86, 4.88, 7.22], [0.84, 1.92, 7.23], [2.55, 0.9, 8.72], [2.55, 3.4, 9.62], [0.85, 0.9, 10.49], [0.85, 3.39, 11.38], [2.55, 2.37, 12.87], [2.55, 4.4, 12.9], [0.85, 1.03, 15.93], [0.85, 3.06, 15.96], [2.55, 2.03, 17.45], [2.55, 4.53, 18.35], [0.85, 2.03, 19.22], [0.85, 4.53, 20.12], [2.55, 3.51, 21.61], [2.55, 0.55, 21.64], [0.85, 2.17, 24.67], [0.85, 4.2, 24.7], [2.55, 3.17, 26.19], [2.56, 0.63, 27.06], [0.85, 3.11, 27.98], [0.86, 0.46, 28.79], [0.86, 4.03, 31.05], [2.56, 1.47, 30.13], [0.86, 1.51, 43.18], [2.56, 0.26, 41.92], [0.86, 1.51, 40.67], [2.56, 0.26, 39.42], [0.86, 1.51, 38.17], [2.56, 0.26, 36.91], [0.86, 1.51, 35.66], [2.56, 0.26, 34.41], [0.86, 1.51, 33.15], [2.56, 0.26, 31.9], [0.86, 4.0, 43.18], [2.56, 2.76, 41.92], [0.86, 4.0, 40.67], [2.56, 2.76, 39.42], [0.86, 4.0, 38.17], [2.56, 2.76, 36.91], [0.86, 4.0, 35.66], [2.56, 2.76, 34.41], [0.86, 4.0, 33.15], [2.56, 2.76, 31.9]], "relaxed_positions_A": [[0.86, 4.88, 7.22], [0.84, 1.92, 7.23], [2.55, 0.9, 8.72], [2.55, 3.4, 9.62], [0.85, 0.9, 10.49], [0.85, 3.39, 11.38], [2.55, 2.37, 12.87], [2.55, 4.4, 12.9], [0.85, 1.03, 15.93], [0.85, 3.06, 15.96], [2.55, 2.03, 17.45], [2.55, 4.53, 18.35], [0.85, 2.03, 19.22], [0.85, 4.53, 20.12], [2.55, 3.51, 21.61], [2.55, 0.55, 21.64], [0.85, 2.17, 24.67], [0.85, 4.2, 24.7], [2.55, 3.17, 26.19], [2.55, 0.62, 27.04], [0.85, 3.1, 27.95], [0.85, 0.44, 28.79], [0.86, 4.02, 30.97], [2.56, 1.47, 30.08], [0.86, 1.52, 43.28], [2.56, 0.27, 42.03], [0.86, 1.52, 40.78], [2.56, 0.27, 39.53], [0.86, 1.52, 38.27], [2.56, 0.27, 37.02], [0.86, 1.53, 35.76], [2.56, 0.28, 34.53], [0.86, 1.53, 33.3], [2.56, 0.29, 32.03], [0.86, 4.01, 43.28], [2.56, 2.77, 42.03], [0.86, 4.01, 40.78], [2.56, 2.77, 39.53], [0.86, 4.01, 38.27], [2.56, 2.77, 37.01], [0.86, 4.02, 35.75], [2.56, 2.77, 34.5], [0.86, 4.02, 33.28], [2.56, 2.76, 31.94]], "largest_force_eV_per_A": 0.041}, "notes_on_the_results": {"warnings": ["The Fermi level has reached r²SCAN's own conduction band, whose carriers hold it back, so the barriers are less sure. The edges are read just behind the relaxed atoms.", "The joined cell has rearranged, moving an atom of S in TiS₃ by 1.9 Å, and another search could end elsewhere.", "The crystals have begun to react or mix, and the values include that. These atoms have lost at least half of their shortest bonds to their own crystal, and are bonded to the other: 2 S of TiS₃ (from S to Co)."]}, "run_times": ["structure search with the learned potential PET-MAD and D3 (44 atoms): 96 s on 16 vCPUs (AMD EPYC).", "r²SCAN+rVV10 potentials and edges of a bulk crystal in our DFT code (8 atoms): 4 s on 16 vCPUs (AMD EPYC).", "HSE06 band edges of a bulk crystal in our DFT code (8 atoms): 6 s on 16 vCPUs (AMD EPYC).", "r²SCAN+rVV10 relaxation of a slab in our DFT code, 3 runs (20 to 44 atoms): 31 to 782 s each on 16 vCPUs (AMD EPYC).", "r²SCAN+rVV10 single point of a slab in our DFT code, 3 runs (20 to 44 atoms): 17 to 543 s each on 16 vCPUs (AMD EPYC, Intel Xeon)."]}